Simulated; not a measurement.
{"material": "Cmce P(010) on I-42d CuInSe₂(101)", "family": "junctions of semiconductors and insulators", "design": {"substrate": "CuInSe2", "film": "P", "fit": 1}, "method": "One abrupt interface between two stoichiometric slabs in vacuum, at 0 K, with the film strained to the substrate. Indices are on the axes of each space group's standard setting. Each crystal was relaxed beforehand in r²SCAN+rVV10 in VASP. The learned potential PET-MAD ranked its faces and endings, and with D3 chose the arrangement, and but for magnetic metals and some other magnets set the film's thinning and inner displacements and each slab's far face, which DFT holds as they are. r²SCAN+rVV10 in our DFT code (PAW, 480 eV, dipole correction) relaxed up to 6 Å on each side of the interface, and the same atoms of each slab alone, for up to three pairs of endings. The values are those of the pair with the highest work of separation less the cost of its two cuts, which is the potential's less what the bare slabs gain in DFT. Band edges are those of the unstrained bulk crystals in HSE06, plus any spin–orbit shift from r²SCAN in VASP, lined up by the atoms' potentials in each slab's middle, and followed to the interface along any field there.", "check_against_measurements": {"summary": "The valence offsets were compared with published measurements on 103 pairs, whatever face was measured, and the conduction offsets on 40, many of them derived from measured gaps. They were 0.91 and 0.93 eV off (root mean square). Half of the valence offsets were within 0.38 eV, but 19 missed by over 1 eV, and the worst by 3.9 eV. Sorted afterwards, those with a face that is said to be made neutral by a partly filled plane, or with a warning of a field, did no better than predicting no change, and those with a gap of over 6 eV were about 1.2 eV off. The work and the dipole are unchecked. About a fifth of the library was added after this comparison: most of its magnets, ordered alloys and semimetals, every crystal of over 24 atoms, and those with Pr, Nd or a noble gas.", "properties": {"valence offset": {"bar": "missed, with a mean error in a change of 0.92 eV, against a bar of 0.35 and 1.76 for predicting no change", "least_change_taken_as_resolved": "0.95 eV"}, "conduction offset": {"bar": "missed, with a mean error in a change of 0.70 eV, against a bar of 0.35 and 1.42 for predicting no change", "least_change_taken_as_resolved": "0.95 eV"}}}, "known_limit": "Our DFT code often warns that a k-mesh, which is shifted off Γ, lacks the crystal's symmetry. For 107 bulk crystals with that warning, the HSE06 gaps were within 0.1 eV of VASP's. Its effect on the slabs is untested.", "warnings": ["Nothing tests how far the two crystals would react in time, or whether this interface could be grown. Other faces, endings or oxygen contents can give very different values."], "caution": "Some of these results are doubtful; see the notes after them.", "substrate": {"formula": "CuInSe2", "space_group": "I-42d", "lattice_lengths_A": [5.786, 5.786, 11.613], "face": "(101)", "cells_in_the_ending": 1, "outer_planes_before_relaxing": "Cu, Se at 0.6 Å, Cu at 1.3 Å, Se at 1.8 Å", "on_the_relaxed_bare_face": "each element's outermost atom lies at a depth of 0.0 Å for Se, 0.7 Å for Cu and 2.2 Å for In", "hse06_gap_eV": 0.74, "r2scan_rvv10_gap_without_spin_orbit_coupling_eV": 0.03, "spin_orbit_coupling_included": true, "bare_ionisation_energy_eV": 5.59, "bare_electron_affinity_eV": 4.85}, "film": {"formula": "P", "space_group": "Cmce", "lattice_lengths_A": [3.287, 10.659, 4.484], "face": "(010)", "cells_in_the_ending": 1, "outer_planes_before_relaxing": "P₂, P₂ at 2.1 Å", "note": "The lattice lengths are the unstrained crystal's, and the bare levels the strained film's.", "hse06_gap_eV": 0.39, "r2scan_rvv10_gap_without_spin_orbit_coupling_eV": 0.01, "spin_orbit_coupling_included": false, "bare_ionisation_energy_eV": 4.56, "bare_electron_affinity_eV": 4.17}, "fit": "8 cells of P(010) on 3 of CuInSe₂(101), with [101] along [1-3-1], in 112.6 Å² and 280 atoms; the film is strained by −1.3% and −3.2% in the plane and +0.3% along its normal", "values": {"valence_offset_eV": 0.55, "conduction_offset_eV": 0.2, "work_of_separation_J_per_m2": 0.36, "shortest_distance_across_A": 2.21, "interface_dipole_eV": -0.48, "alignment": "staggered (type II), with the lower conduction edge in CuInSe₂ and the higher valence edge in P"}, "standard_errors": {"valence_offset_eV": 0.2, "conduction_offset_eV": 0.2, "interface_dipole_eV": 0.2}, "definitions": {"valence_offset_eV": "The film's valence edge less the substrate's.", "conduction_offset_eV": "The film's conduction edge less the substrate's.", "work_of_separation_J_per_m2": "The energy to part the interface into two relaxed slabs, with the film still strained.", "shortest_distance_across_A": "The shortest distance between an atom of the substrate and one of the film.", "interface_dipole_eV": "How far joining raises the film's levels against the substrate's, from where a common vacuum level puts them.", "standard_errors": "Rough allowances for tied endings, a field in a slab, charge in r²SCAN's bands or a semimetal's gap on the k-mesh. They aren't statistical, and leave out the method's own error."}, "search": ["the learned potential PET-MAD, with D3's dispersion, relaxed 32 placings of 2 pairs of endings, and has a work of separation of 0.40 J/m² for this one", "CuInSe₂ ends, before relaxing and in one cell of its face, in Cu, Se at 0.6 Å, Cu at 1.3 Å, Se at 1.8 Å", "P ends, before relaxing and in one cell of its face, in P₂, P₂ at 2.1 Å"], "other_endings": ["in the same DFT with CuInSe₂ ending in Se, In at 0.8 Å, Se at 1.5 Å, In at 2.1 Å, which ranks 0.12 J/m² behind: valence offset +1.14 eV, conduction offset +0.79 eV, dipole +0.04 eV and work of separation 0.24 J/m², with a bare ionisation energy of 5.66 eV for CuInSe₂ and P–Se nearest across (its joined cell's furthest atom, of In, moved 0.77 Å; less sure, for charge in r²SCAN's own bands)"], "bonding": "shortest distance across 2.21 Å (P–Cu, the film's atom first); contacts within 1.17 times their covalent radii and 0.7 Å of both atoms' shortest: P–Cu 4.4 per nm² at 2.21–2.33 Å", "structure": {"cell_A": [[8.679, 6.487, 0.0], [-8.679, 6.487, 0.0], [0.0, 0.0, 64.0]], "symbols": "Se In Se In Se Cu Se Cu Se In Se In Se Cu Se Cu Se In Se In Se Cu Se Cu Se In Se In Se Cu Se Cu Se In Se In Se Cu Se Cu Se In Se In Se Cu Se Cu Se In Se In Se Cu Se Cu Se In Se In Se Cu Se Cu Se In Se In Se Cu Se Cu Se In Se In Se Cu Se Cu Se In Se In Se Cu Se Cu Se In Se In Se Cu Se Cu Se In Se In Se Cu Se Cu Se In Se In Se Cu Se Cu Se In Se In Se Cu Se Cu P P P P P P P P P P P P P P P P P P P P P P P P P P P P P P P P P P P P P P P P P P P P P P P P P P P P P P P P P P P P P P P P P P P P P P P P P P P P P P P P P P P P P P P P P P P P P P P P P P P P P P P P P P P P P P P P P P P P P P P P P P P P P P P P P P P P P P P P P P P P P P P P P P P P P P P P P P P P P P P P", "substrate_atoms": 120, "positions_from_the_learned_potential_A": [[-4.4, 5.8, 6.54], [0.44, 7.66, 7.92], [1.71, 9.85, 7.71], [0.02, 11.64, 8.49], [-1.57, 7.27, 9.45], [2.75, 9.2, 9.77], [-4.49, 4.57, 10.48], [0.02, 6.52, 11.11], [1.43, 8.41, 11.64], [0.0, 10.43, 12.43], [-7.06, 5.89, 13.08], [2.89, 7.83, 13.73], [-4.34, 3.37, 14.53], [-5.79, 5.23, 15.02], [1.27, 7.18, 15.67], [-0.0, 9.12, 16.32], [1.45, 10.99, 16.81], [2.89, 6.52, 17.61], [-1.27, 8.47, 18.26], [2.89, 10.41, 18.91], [-4.34, 5.95, 19.71], [0.0, 7.81, 20.2], [1.27, 9.76, 20.85], [-0.0, 11.7, 21.5], [-1.45, 7.08, 21.99], [2.89, 9.1, 22.79], [-4.16, 4.56, 23.44], [-0.0, 6.51, 24.09], [1.45, 8.53, 24.89], [0.0, 10.39, 25.38], [-7.41, 5.85, 26.03], [2.89, 7.79, 26.69], [-1.47, 9.7, 27.13], [-5.82, 5.17, 27.99], [1.53, 7.12, 28.56], [-0.12, 9.05, 29.28], [1.29, 11.14, 30.04], [-2.52, 6.5, 30.07], [-1.62, 8.33, 31.19], [2.58, 10.17, 31.74], [7.17, 5.8, 6.54], [-5.35, 7.66, 7.92], [-4.08, 9.85, 7.71], [2.92, 5.16, 8.49], [-7.36, 7.27, 9.45], [-3.04, 9.2, 9.77], [-1.6, 11.05, 10.48], [-5.77, 6.52, 11.11], [-4.35, 8.41, 11.64], [2.89, 3.94, 12.43], [4.51, 5.89, 13.08], [-2.89, 7.83, 13.73], [-1.45, 9.85, 14.53], [5.79, 5.23, 15.02], [-4.51, 7.18, 15.67], [2.89, 2.64, 16.32], [4.34, 4.5, 16.81], [-2.89, 6.52, 17.61], [1.62, 1.98, 18.26], [-2.89, 10.41, 18.91], [7.23, 5.95, 19.71], [-5.79, 7.81, 20.2], [4.16, 3.27, 20.85], [2.89, 5.22, 21.5], [-7.23, 7.08, 21.99], [-2.89, 9.1, 22.79], [-1.27, 11.05, 23.44], [-5.79, 6.51, 24.09], [-4.34, 8.53, 24.89], [2.89, 3.91, 25.38], [4.16, 5.85, 26.03], [-2.86, 7.81, 26.64], [1.45, 3.2, 27.13], [5.76, 5.2, 28.03], [-4.17, 7.11, 28.52], [2.99, 2.67, 29.17], [4.45, 4.59, 30.23], [0.23, 0.26, 30.05], [1.69, 1.71, 31.07], [-3.05, 9.94, 32.28], [1.39, 5.8, 6.54], [6.22, 7.66, 7.92], [-1.18, 3.36, 7.71], [-2.87, 5.16, 8.49], [4.21, 7.27, 9.45], [-0.14, 2.71, 9.77], [1.29, 4.57, 10.48], [5.8, 6.52, 11.11], [-1.46, 1.92, 11.64], [-2.89, 3.94, 12.43], [-1.27, 5.89, 13.08], [-0.0, 1.35, 13.73], [1.45, 3.37, 14.53], [0.0, 5.23, 15.02], [7.06, 7.18, 15.67], [-2.89, 2.64, 16.32], [-1.45, 4.5, 16.81], [0.0, 0.04, 17.61], [4.51, 8.47, 18.26], [-0.0, 3.93, 18.91], [1.45, 5.95, 19.71], [5.79, 7.81, 20.2], [-1.62, 3.27, 20.85], [-2.89, 5.22, 21.5], [4.34, 7.08, 21.99], [0.0, 2.62, 22.79], [1.62, 4.56, 23.44], [5.79, 6.51, 24.09], [-1.45, 2.04, 24.89], [-2.89, 3.91, 25.38], [-1.62, 5.85, 26.03], [0.02, 1.31, 26.68], [4.31, 9.68, 27.14], [-0.07, 5.13, 28.02], [7.26, 7.25, 28.54], [-3.01, 2.72, 29.34], [-1.33, 4.51, 30.21], [3.22, 6.58, 30.09], [4.11, 8.44, 31.18], [1.27, 3.34, 32.62], [6.3, 7.54, 57.46], [4.83, 9.16, 57.44], [7.0, 7.53, 55.34], [-0.21, 2.67, 55.33], [-2.33, 2.67, 52.15], [4.88, 7.53, 52.14], [-1.63, 2.66, 50.01], [-0.16, 1.04, 50.0], [6.34, 7.53, 46.8], [4.88, 9.15, 46.79], [7.05, 7.53, 44.66], [-0.16, 2.66, 44.65], [-2.33, 2.67, 41.45], [4.88, 7.53, 41.44], [-1.63, 2.66, 39.32], [-0.16, 1.04, 39.31], [6.39, 7.48, 36.1], [4.92, 9.12, 36.29], [7.01, 7.52, 33.92], [-0.25, 2.7, 34.09], [1.96, 4.29, 57.46], [0.49, 5.91, 57.44], [2.66, 4.29, 55.34], [4.13, 5.91, 55.33], [2.01, 5.91, 52.15], [0.54, 4.29, 52.14], [2.71, 5.9, 50.01], [4.18, 4.28, 50.0], [2.01, 4.29, 46.8], [0.54, 5.91, 46.79], [2.71, 4.28, 44.66], [4.18, 5.9, 44.65], [2.01, 5.91, 41.45], [0.54, 4.29, 41.44], [2.71, 5.9, 39.32], [4.18, 4.28, 39.31], [2.01, 4.28, 36.13], [0.53, 5.91, 36.07], [2.72, 4.28, 34.01], [4.18, 5.92, 33.93], [-2.38, 10.78, 57.46], [4.83, 5.91, 57.44], [-1.68, 10.78, 55.34], [-0.21, 12.4, 55.33], [6.34, 5.91, 52.15], [4.88, 4.29, 52.14], [7.05, 5.9, 50.01], [-0.16, 10.77, 50.0], [-2.33, 10.78, 46.8], [4.88, 5.91, 46.79], [-1.63, 10.77, 44.66], [-0.16, 12.39, 44.65], [6.34, 5.91, 41.45], [4.88, 4.29, 41.44], [7.05, 5.9, 39.32], [-0.16, 10.77, 39.31], [-2.3, 10.78, 36.04], [4.89, 5.88, 36.06], [-1.59, 10.76, 33.91], [-0.13, 12.43, 33.86], [1.96, 10.78, 57.46], [0.49, 12.4, 57.44], [2.66, 10.78, 55.34], [-4.55, 5.91, 55.33], [-6.67, 5.91, 52.15], [0.54, 10.77, 52.14], [-5.97, 5.9, 50.01], [-4.5, 4.28, 50.0], [2.01, 10.78, 46.8], [0.54, 12.4, 46.79], [2.71, 10.77, 44.66], [-4.5, 5.9, 44.65], [-6.67, 5.91, 41.45], [0.54, 10.77, 41.44], [-5.97, 5.9, 39.32], [-4.5, 4.28, 39.31], [2.05, 10.79, 35.98], [0.57, 12.39, 36.01], [2.9, 10.74, 33.88], [-4.39, 5.96, 33.99], [-6.72, 7.54, 57.46], [0.49, 2.67, 57.44], [-6.02, 7.53, 55.34], [-4.55, 9.16, 55.33], [2.01, 2.67, 52.15], [0.54, 1.04, 52.14], [2.71, 2.66, 50.01], [-4.5, 7.53, 50.0], [-6.67, 7.53, 46.8], [0.54, 2.66, 46.79], [-5.97, 7.53, 44.66], [-4.5, 9.15, 44.65], [2.01, 2.67, 41.45], [0.54, 1.04, 41.44], [2.71, 2.66, 39.32], [-4.5, 7.53, 39.31], [-6.63, 7.52, 36.14], [0.56, 2.65, 36.18], [-5.94, 7.51, 34.0], [-4.46, 9.16, 33.91], [-2.38, 7.54, 57.46], [-3.84, 9.16, 57.44], [-1.68, 7.53, 55.34], [-0.21, 9.16, 55.33], [-2.33, 9.15, 52.15], [-3.8, 7.53, 52.14], [-1.63, 9.15, 50.01], [-0.16, 7.53, 50.0], [-2.33, 7.53, 46.8], [-3.8, 9.15, 46.79], [-1.63, 7.53, 44.66], [-0.16, 9.15, 44.65], [-2.33, 9.15, 41.45], [-3.8, 7.53, 41.44], [-1.63, 9.15, 39.32], [-0.16, 7.53, 39.31], [-2.31, 7.53, 36.2], [-3.77, 9.17, 36.04], [-1.65, 7.54, 34.08], [-0.1, 9.12, 33.95], [1.96, 7.54, 57.46], [0.49, 9.16, 57.44], [2.66, 7.53, 55.34], [4.13, 9.16, 55.33], [2.01, 9.15, 52.15], [0.54, 7.53, 52.14], [2.71, 9.15, 50.01], [4.18, 7.53, 50.0], [2.01, 7.53, 46.8], [0.54, 9.15, 46.79], [2.71, 7.53, 44.66], [4.18, 9.15, 44.65], [2.01, 9.15, 41.45], [0.54, 7.53, 41.44], [2.71, 9.15, 39.32], [4.18, 7.53, 39.31], [2.01, 7.52, 36.12], [0.57, 9.18, 36.07], [2.75, 7.57, 34.02], [4.34, 9.11, 34.16], [-2.38, 4.29, 57.46], [-3.84, 5.91, 57.44], [-1.68, 4.29, 55.34], [-0.21, 5.91, 55.33], [-2.33, 5.91, 52.15], [-3.8, 4.29, 52.14], [-1.63, 5.9, 50.01], [-0.16, 4.28, 50.0], [-2.33, 4.29, 46.8], [-3.8, 5.91, 46.79], [-1.63, 4.28, 44.66], [-0.16, 5.9, 44.65], [-2.33, 5.91, 41.45], [-3.8, 4.29, 41.44], [-1.63, 5.9, 39.32], [-0.16, 4.28, 39.31], [-2.32, 4.31, 36.23], [-3.81, 5.92, 36.16], [-1.73, 4.3, 34.08], [-0.21, 5.89, 33.97]], "relaxed_positions_A": [[-4.4, 5.8, 6.54], [0.44, 7.66, 7.92], [1.71, 9.85, 7.71], [0.02, 11.64, 8.49], [-1.57, 7.27, 9.45], [2.75, 9.2, 9.77], [-4.49, 4.57, 10.48], [0.02, 6.52, 11.11], [1.43, 8.41, 11.64], [0.0, 10.43, 12.43], [-7.06, 5.89, 13.08], [2.89, 7.83, 13.73], [-4.34, 3.37, 14.53], [-5.79, 5.23, 15.02], [1.27, 7.18, 15.67], [0.0, 9.12, 16.32], [1.45, 10.99, 16.81], [2.89, 6.52, 17.61], [-1.27, 8.47, 18.26], [2.89, 10.41, 18.91], [-4.34, 5.95, 19.71], [0.0, 7.81, 20.2], [1.27, 9.76, 20.85], [0.0, 11.7, 21.5], [-1.45, 7.08, 21.99], [2.89, 9.1, 22.79], [-4.16, 4.56, 23.44], [0.0, 6.51, 24.09], [1.45, 8.53, 24.89], [0.0, 10.39, 25.38], [-7.41, 5.85, 26.03], [2.89, 7.8, 26.68], [-1.46, 9.69, 27.15], [-5.82, 5.17, 27.98], [1.54, 7.13, 28.57], [-0.12, 9.04, 29.3], [1.29, 11.14, 30.05], [-2.53, 6.47, 30.04], [-1.63, 8.28, 31.22], [2.66, 10.2, 31.69], [7.17, 5.8, 6.54], [-5.35, 7.66, 7.92], [-4.08, 9.85, 7.71], [2.92, 5.16, 8.49], [-7.36, 7.27, 9.45], [-3.04, 9.2, 9.77], [-1.6, 11.05, 10.48], [-5.77, 6.52, 11.11], [-4.35, 8.41, 11.64], [2.89, 3.94, 12.43], [4.51, 5.89, 13.08], [-2.89, 7.83, 13.73], [-1.45, 9.85, 14.53], [5.79, 5.23, 15.02], [-4.51, 7.18, 15.67], [2.89, 2.64, 16.32], [4.34, 4.5, 16.81], [-2.89, 6.52, 17.61], [1.62, 1.98, 18.26], [-2.89, 10.41, 18.91], [7.23, 5.95, 19.71], [-5.79, 7.81, 20.2], [4.16, 3.27, 20.85], [2.89, 5.22, 21.5], [-7.23, 7.08, 21.99], [-2.89, 9.1, 22.79], [-1.27, 11.05, 23.44], [-5.79, 6.51, 24.09], [-4.34, 8.53, 24.89], [2.89, 3.91, 25.38], [4.16, 5.85, 26.03], [-2.86, 7.81, 26.63], [1.47, 3.2, 27.15], [5.77, 5.19, 28.01], [-4.16, 7.11, 28.51], [3.01, 2.67, 29.2], [4.47, 4.6, 30.25], [0.23, 0.28, 30.03], [1.71, 1.68, 31.1], [-3.04, 9.95, 32.26], [1.39, 5.8, 6.54], [6.22, 7.66, 7.92], [-1.18, 3.36, 7.71], [-2.87, 5.16, 8.49], [4.21, 7.27, 9.45], [-0.14, 2.71, 9.77], [1.29, 4.57, 10.48], [5.8, 6.52, 11.11], [-1.46, 1.92, 11.64], [-2.89, 3.94, 12.43], [-1.27, 5.89, 13.08], [0.0, 1.35, 13.73], [1.45, 3.37, 14.53], [0.0, 5.23, 15.02], [7.06, 7.18, 15.67], [-2.89, 2.64, 16.32], [-1.45, 4.5, 16.81], [0.0, 0.04, 17.61], [4.51, 8.47, 18.26], [0.0, 3.93, 18.91], [1.45, 5.95, 19.71], [5.79, 7.81, 20.2], [-1.62, 3.27, 20.85], [-2.89, 5.22, 21.5], [4.34, 7.08, 21.99], [0.0, 2.62, 22.79], [1.62, 4.56, 23.44], [5.79, 6.51, 24.09], [-1.45, 2.04, 24.89], [-2.89, 3.91, 25.38], [-1.62, 5.85, 26.03], [0.03, 1.33, 26.66], [4.33, 9.68, 27.16], [-0.06, 5.14, 28.02], [7.27, 7.25, 28.52], [-2.98, 2.72, 29.34], [-1.3, 4.5, 30.23], [3.23, 6.59, 30.08], [4.14, 8.43, 31.21], [1.22, 3.37, 32.59], [6.29, 7.53, 57.48], [4.83, 9.15, 57.46], [6.99, 7.53, 55.36], [-0.22, 2.66, 55.35], [-2.34, 2.66, 52.17], [4.87, 7.53, 52.16], [-1.64, 2.66, 50.03], [-0.17, 1.04, 50.02], [6.34, 7.53, 46.82], [4.87, 9.15, 46.81], [7.04, 7.52, 44.68], [-0.17, 2.66, 44.67], [-2.34, 2.66, 41.47], [4.87, 7.53, 41.46], [-1.64, 2.66, 39.34], [-0.17, 1.04, 39.33], [6.38, 7.48, 36.1], [4.91, 9.11, 36.3], [7.01, 7.51, 33.91], [-0.28, 2.7, 34.07], [1.95, 4.29, 57.48], [0.49, 5.91, 57.46], [2.66, 4.29, 55.36], [4.12, 5.91, 55.35], [2.0, 5.91, 52.17], [0.53, 4.28, 52.16], [2.7, 5.9, 50.03], [4.17, 4.28, 50.02], [2.0, 4.28, 46.82], [0.53, 5.91, 46.81], [2.7, 4.28, 44.68], [4.17, 5.9, 44.67], [2.0, 5.91, 41.47], [0.53, 4.28, 41.46], [2.7, 5.9, 39.34], [4.17, 4.28, 39.33], [1.99, 4.27, 36.13], [0.52, 5.91, 36.07], [2.7, 4.26, 33.98], [4.16, 5.91, 33.92], [-2.39, 10.78, 57.48], [4.83, 5.91, 57.46], [-1.68, 10.77, 55.36], [-0.22, 12.4, 55.35], [6.34, 5.91, 52.17], [4.87, 4.28, 52.16], [7.04, 5.9, 50.03], [-0.17, 10.77, 50.02], [-2.34, 10.77, 46.82], [4.87, 5.91, 46.81], [-1.64, 10.77, 44.68], [-0.17, 12.39, 44.67], [6.34, 5.91, 41.47], [4.87, 4.28, 41.46], [7.04, 5.9, 39.34], [-0.17, 10.77, 39.33], [-2.28, 10.78, 36.03], [4.89, 5.87, 36.07], [-1.58, 10.76, 33.88], [-0.13, 12.43, 33.85], [1.95, 10.78, 57.48], [0.49, 12.4, 57.46], [2.66, 10.77, 55.36], [-4.56, 5.91, 55.35], [-6.68, 5.91, 52.17], [0.53, 10.77, 52.16], [-5.98, 5.9, 50.03], [-4.51, 4.28, 50.02], [2.0, 10.77, 46.82], [0.53, 12.39, 46.81], [2.7, 10.77, 44.68], [-4.51, 5.9, 44.67], [-6.68, 5.91, 41.47], [0.53, 10.77, 41.46], [-5.98, 5.9, 39.34], [-4.51, 4.28, 39.33], [2.05, 10.77, 35.99], [0.59, 12.39, 36.01], [2.9, 10.73, 33.88], [-4.38, 5.94, 33.95], [-6.73, 7.53, 57.48], [0.49, 2.67, 57.46], [-6.02, 7.53, 55.36], [-4.56, 9.15, 55.35], [2.0, 2.66, 52.17], [0.53, 1.04, 52.16], [2.7, 2.66, 50.03], [-4.51, 7.52, 50.02], [-6.68, 7.53, 46.82], [0.53, 2.66, 46.81], [-5.98, 7.52, 44.68], [-4.51, 9.14, 44.67], [2.0, 2.66, 41.47], [0.53, 1.04, 41.46], [2.7, 2.66, 39.34], [-4.51, 7.52, 39.33], [-6.63, 7.54, 36.15], [0.53, 2.64, 36.17], [-5.92, 7.5, 33.99], [-4.46, 9.16, 33.9], [-2.39, 7.53, 57.48], [-3.85, 9.15, 57.46], [-1.68, 7.53, 55.36], [-0.22, 9.15, 55.35], [-2.34, 9.15, 52.17], [-3.81, 7.53, 52.16], [-1.64, 9.15, 50.03], [-0.17, 7.52, 50.02], [-2.34, 7.53, 46.82], [-3.81, 9.15, 46.81], [-1.64, 7.52, 44.68], [-0.17, 9.14, 44.67], [-2.34, 9.15, 41.47], [-3.81, 7.53, 41.46], [-1.64, 9.15, 39.34], [-0.17, 7.52, 39.33], [-2.3, 7.53, 36.21], [-3.75, 9.17, 36.05], [-1.66, 7.53, 34.05], [-0.12, 9.1, 33.94], [1.95, 7.53, 57.48], [0.49, 9.15, 57.46], [2.66, 7.53, 55.36], [4.12, 9.15, 55.35], [2.0, 9.15, 52.17], [0.53, 7.53, 52.16], [2.7, 9.15, 50.03], [4.17, 7.52, 50.02], [2.0, 7.53, 46.82], [0.53, 9.15, 46.81], [2.7, 7.52, 44.68], [4.17, 9.14, 44.67], [2.0, 9.15, 41.47], [0.53, 7.53, 41.46], [2.7, 9.15, 39.34], [4.17, 7.52, 39.33], [2.0, 7.52, 36.11], [0.55, 9.18, 36.09], [2.75, 7.57, 34.0], [4.34, 9.09, 34.15], [-2.39, 4.29, 57.48], [-3.85, 5.91, 57.46], [-1.68, 4.29, 55.36], [-0.22, 5.91, 55.35], [-2.34, 5.91, 52.17], [-3.81, 4.28, 52.16], [-1.64, 5.9, 50.03], [-0.17, 4.28, 50.02], [-2.34, 4.28, 46.82], [-3.81, 5.91, 46.81], [-1.64, 4.28, 44.68], [-0.17, 5.9, 44.67], [-2.34, 5.91, 41.47], [-3.81, 4.28, 41.46], [-1.64, 5.9, 39.34], [-0.17, 4.28, 39.33], [-2.33, 4.3, 36.22], [-3.8, 5.92, 36.14], [-1.75, 4.3, 34.05], [-0.22, 5.88, 33.94]], "largest_force_eV_per_A": 0.02}, "notes_on_the_results": {"warnings": ["r²SCAN all but closes CuInSe₂'s gap, so its edges are less sure.", "r²SCAN all but closes P's gap, so its edges are less sure.", "In r²SCAN's narrower gaps the two crystals' bands overlap, so charge that passes between them may make the offsets too small.", "The joined cell has rearranged, moving an atom of Cu in CuInSe₂ by 1.5 Å, and another search could end elsewhere.", "The crystals have begun to react or mix, and the values include that. These atoms have lost at least half of their shortest bonds to their own crystal, and are bonded to the other: 1 Cu of CuInSe₂ (from Se to P)."]}, "run_times": ["structure search with the learned potential PET-MAD and D3 (280 atoms): 612 s on 16 vCPUs (AMD EPYC).", "r²SCAN+rVV10 potentials and edges of a bulk crystal in our DFT code, 2 runs (4 to 8 atoms): 6 to 10 s each on 16 vCPUs (AMD EPYC).", "HSE06 band edges of a bulk crystal in our DFT code, 2 runs (4 to 8 atoms): 7 to 13 s each on 16 vCPUs (AMD EPYC).", "r²SCAN+rVV10 relaxation of a slab in our DFT code, 5 runs (120 to 280 atoms): 134 to 1,400 s each on 16 vCPUs (AMD EPYC).", "r²SCAN+rVV10 single point of a slab in our DFT code, 5 runs (120 to 280 atoms): 68 to 464 s each on 16 vCPUs (AMD EPYC)."]}